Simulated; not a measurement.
{"property": "nucleation of a metal on a surface: a small cluster, flat against heaped", "metal": "Ir", "atoms": 3, "substrate": "bare TiN(100)", "series": ["Ir clusters on bare TiN(100), by the number of atoms", "Clusters of 3 atoms on bare TiN(100), by the metal", "Clusters of 3 Ir atoms, by the substrate"], "slab": "The slab was cut from the bulk crystal, with 4 atomic layers. The lowest 2 are held at the bulk's places. Its cell has 104 atoms. ", "method": "Plane-wave PAW DFT, with a dipole correction, a 3×3 k-mesh and 0.15 eV of Gaussian smearing, from which the energies are extrapolated to none. r²SCAN+rVV10 (cutoff 570 eV) chose the structures. RPBE (510 eV) and PBEsol (510 eV) relaxed those again wherever they give a value, with no wider search. All are on r²SCAN+rVV10's lattice. In the DFT code each final energy had a search for lower electronic states with collinear spins, which doesn't try every magnetic order. There is no spin–orbit, zero-point or thermal term, and no vibrations were calculated. The free atom is in each method's lowest state, which needn't be the real atom's.", "search": "The learned potentials PET-MAD-S v1.6.0 and PET-OMat-S v1.0.0 (with D3) and a third one relaxed 370 random, grown and altered starts, and any that split or came within 4.3 Å of its periodic image was dropped. r²SCAN+rVV10 at 450 eV on a 2×2 k-mesh shifted off Γ began to relax 13 of their low structures, and went on with 3, of which 2 had the full settings. A potential also chose some of the relaxations' steps, but every structure here ends on DFT's own forces (at most 0.06 eV/Å, or 0.08 in the other relaxed methods).", "definitions": "A cluster is heaped if an atom sits on top of others, or stands over 1.2 Å above one and clearly further from the slab, so an upright one counts. Any other is called flat, and can be tilted, puckered or even three-dimensional. Either may be a saddle. One under which a bond of the slab has parted counts apart, as reacted. Reactions, alloying and defects weren't searched for. But for their difference, the energies are of the lower of flat and heaped, and a positive binding is a gain.", "known_errors": "This method missed our own marks against measurements. In r²SCAN+rVV10, dimers' binding on metals had a median error of 47% (0.09 eV; always guessing the measured median gives 34%), too strong in 6 of 14, with the right sign in 10 of 11 changes over 0.1 eV. Lone atoms' binding, nearly all on metals, had a median error of 26% (0.53 eV; always guessing the measured median gives 15%), too strong in 21 of 26, with the right sign in 48 of 62 changes over 0.1 eV. Whether the flat cluster of six is the lower gave the observed wetting in 50 of 59 pairs, and wrongly said 'wets' in 9 and 'does not wet' in 0, while guessing that metals alone are wetted gets 50. No nitride, silica or passivated face was among these. A search of twice the effort from another seed, on 25 random pairs of this sort, ended over 0.1 eV lower for 8 of 129 structures and as much higher for 1 (by at most 1.2 eV, or 11% of that one's binding against free atoms). It found 6 forms that the first hadn't, and missed 3. With a denser mesh (and a metal one layer thicker) or a wider sheet, the binding per atom of 12 clusters of four against free atoms moved by at most 0.09 eV (2%). Heaped less flat moved by at most 0.11 eV (10% of its mean size), but for one case whose new search missed the lowest heap, by 2.0 eV.", "energies_eV": {"heaped less flat, for the whole cluster (positive if flat is lower)": {"r²SCAN+rVV10": -0.21, "RPBE": -0.6, "PBEsol": -0.08}, "binding per atom, against lone adatoms": {"r²SCAN+rVV10": 0.81, "RPBE": 0.85, "PBEsol": 0.89}, "binding of the last atom, against a lone adatom": {"r²SCAN+rVV10": 1.46, "RPBE": 1.72, "PBEsol": 1.49}, "energy per atom over the bulk metal": {"r²SCAN+rVV10": 2.1, "RPBE": 1.78, "PBEsol": 2.19}, "binding per atom, against free atoms": {"r²SCAN+rVV10": 5.48, "RPBE": 4.75, "PBEsol": 6.18}}, "agreement_on_the_sign": {"heaped less flat, for the whole cluster (positive if flat is lower)": "all 3 methods agree", "binding per atom, against lone adatoms": "all 3 methods agree"}, "structures_in_r²SCAN+rVV10": {"surface_cell_ang": [[10.77, 0.0], [0.0, 10.77]], "flat": {"shape": "a line", "raised_atoms": 0, "distances_between_neighbours_ang": [2.52, 2.52], "each_atom's_nearest_in_the_slab_ang": ["N 1.95", "N 1.94", "N 1.95"], "heights_over_the_clean_slab's_highest_atom_but_H_ang": [1.73, 1.76, 1.73], "largest_move_of_a_slab_atom_but_H_ang": 0.17, "bader_charge_e": -1.29, "atoms'_Hirshfeld_moments_muB": [0.2, 0.3, 0.2], "moment_of_the_cell_muB": 0.8, "work_function_eV": 3.99, "binding_within_the_cluster_lifted_off_and_frozen_eV": 6.64, "binding_of_that_frozen_cluster_to_the_slab_eV": 9.59, "distance_to_its_periodic_image_ang": 7.2, "atoms_from_its_middle_ang": ["Ir 2.09 -1.40 -0.01", "Ir 0.00 0.00 0.02", "Ir -2.09 1.40 -0.01"], "nearest_slab_atoms_ang": ["N 0.00 0.00 -1.92", "N -2.55 1.70 -1.89", "N 2.56 -1.71 -1.88", "Ti 0.38 -2.15 -1.75", "Ti 2.13 0.48 -1.75", "Ti -0.37 2.14 -1.75", "Ti -2.12 -0.48 -1.75", "Ti -2.91 3.76 -1.85", "Ti -4.60 1.25 -1.85", "Ti 2.92 -3.77 -1.85", "Ti 4.60 -1.26 -1.85"]}, "heaped": {"shape": "planar", "raised_atoms": 1, "distances_between_neighbours_ang": [2.38, 2.38, 2.66], "each_atom's_nearest_in_the_slab_ang": ["N 1.96", "Ti 4.00", "N 1.96"], "heights_over_the_clean_slab's_highest_atom_but_H_ang": [1.72, 3.69, 1.72], "largest_move_of_a_slab_atom_but_H_ang": 0.23, "bader_charge_e": -1.3, "atoms'_Hirshfeld_moments_muB": [0.0, 0.0, 0.0], "moment_of_the_cell_muB": 0.0, "work_function_eV": 4.04, "binding_within_the_cluster_lifted_off_and_frozen_eV": 7.67, "binding_of_that_frozen_cluster_to_the_slab_eV": 8.77, "distance_to_its_periodic_image_ang": 8.7, "atoms_from_its_middle_ang": ["Ir 0.74 1.11 -0.66", "Ir 0.00 0.00 1.32", "Ir -0.73 -1.11 -0.66"], "nearest_slab_atoms_ang": ["N -0.85 -1.28 -2.60", "N 0.85 1.27 -2.60", "Ti -1.30 0.87 -2.37", "Ti 1.30 -0.87 -2.37", "Ti 0.42 3.32 -2.39", "Ti -0.42 -3.32 -2.39", "Ti 2.90 1.66 -2.40", "Ti -2.90 -1.66 -2.40"]}}, "lone_adatom": {"binding_against_the_free_atom_eV": {"r²SCAN+rVV10": 4.67, "RPBE": 3.9, "PBEsol": 5.3}, "in_r²SCAN+rVV10": {"each_atom's_nearest_in_the_slab_ang": ["N 1.95"], "heights_over_the_clean_slab's_highest_atom_but_H_ang": [1.71], "largest_move_of_a_slab_atom_but_H_ang": 0.24, "bader_charge_e": -0.75, "atoms'_Hirshfeld_moments_muB": [0.8], "moment_of_the_cell_muB": 1.1, "work_function_eV": 3.51}}, "free_atom's_unpaired_electrons": {"r²SCAN+rVV10": 3.0, "RPBE": 3.0, "PBEsol": 3.0}, "bulk_metal_cohesive_energy_eV": {"r²SCAN+rVV10": 7.58, "RPBE": 6.53, "PBEsol": 8.38}, "clean_slab_in_r²SCAN+rVV10": {"work_function_eV": 2.77}, "other_runs": "Those of the lone adatom, the clean slab and the other references are in this pair's record of two atoms, and each smaller cluster's in its own.", "run_times": ["relaxations with a learned potential, and not DFT, 4 runs (107 atoms): 1 to 21 s each on one shared H100.", "search for a cluster's structures on the learned potential PET-MAD-S v1.6.0 (107 atoms): 345 s on 8 vCPUs (Intel Xeon).", "search for a cluster's structures on the learned potential PET-OMat-S v1.0.0 (107 atoms): 305 s on 8 vCPUs (Intel Xeon).", "r²SCAN+rVV10 points of a first look at a cluster, in the DFT code, 8 runs (107 atoms): 157 to 322 s each on 16 vCPUs (AMD EPYC, Intel Xeon).", "r²SCAN+rVV10 points of a first look at a cluster (first steps chosen on PET-MAD-S v1.6.0, corrected to them), in the DFT code, 2 runs (107 atoms): 177 to 190 s each on 16 vCPUs (AMD EPYC).", "r²SCAN+rVV10 points of a first look at a cluster (first steps chosen on PET-OMat-S v1.0.0, corrected to them), in the DFT code, 3 runs (107 atoms): 196 to 243 s each on 16 vCPUs (AMD EPYC, Intel Xeon).", "r²SCAN+rVV10 points that relax a cluster (first steps chosen on PET-OMat-S v1.0.0, corrected to them), in the DFT code (107 atoms): 1,152 s on 8 vCPUs (AMD EPYC).", "r²SCAN+rVV10 points that relax a cluster, with the search for lower states (first steps chosen on PET-MAD-S v1.6.0, corrected to them), in the DFT code (107 atoms): 616 s on 32 vCPUs (AMD EPYC).", "r²SCAN+rVV10 points that relax a cluster, with the search for lower states (first steps chosen on PET-OMat-S v1.0.0, corrected to them), in the DFT code (107 atoms): 983 s on 32 vCPUs (AMD EPYC).", "RPBE points that relax a cluster, with the search for lower states (first steps chosen on PET-MAD-S v1.6.0, corrected to them), in the DFT code (107 atoms): 396 s on 32 vCPUs (AMD EPYC).", "PBEsol points that relax a cluster, with the search for lower states (first steps chosen on PET-MAD-S v1.6.0, corrected to them), in the DFT code (107 atoms): 264 s on 32 vCPUs (AMD EPYC).", "r²SCAN+rVV10 single points of a cluster lifted off its slab, with the search for lower states, in the DFT code, 2 runs (3 atoms): 394 to 521 s each on 8 vCPUs (AMD EPYC).", "RPBE points that relax a cluster, with the search for lower states (first steps chosen on PET-OMat-S v1.0.0, corrected to them), in the DFT code (107 atoms): 537 s on 32 vCPUs (AMD EPYC).", "PBEsol points that relax a cluster, with the search for lower states (first steps chosen on PET-OMat-S v1.0.0, corrected to them), in the DFT code (107 atoms): 281 s on 32 vCPUs (AMD EPYC)."]}